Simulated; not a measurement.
{"material": "I-42d ZnSnSb₂(100) on R-3m CuFeO₂(01-12)", "family": "junctions of semiconductors and insulators", "design": {"substrate": "CuFeO2", "film": "ZnSnSb2", "fit": 1}, "method": "One abrupt interface between two stoichiometric slabs in vacuum, at 0 K, with the film strained to the substrate. Indices are on the axes of each space group's standard setting. Each crystal was relaxed beforehand in r²SCAN+rVV10 in VASP. The learned potential PET-MAD ranked its faces and endings, and with D3 chose the arrangement, and but for magnetic metals and some other magnets set the film's thinning and inner displacements and each slab's far face, which DFT holds as they are. r²SCAN+rVV10 in our DFT code (PAW, 480 eV, dipole correction) relaxed up to 6 Å on each side of the interface, and the same atoms of each slab alone, for up to three pairs of endings. The values are those of the pair with the highest work of separation less the cost of its two cuts, which is the potential's less what the bare slabs gain in DFT. Band edges are those of the unstrained bulk crystals in HSE06, plus any spin–orbit shift from r²SCAN in VASP, lined up by the atoms' potentials in each slab's middle, and followed to the interface along any field there.", "check_against_measurements": {"summary": "The valence offsets were compared with published measurements on 103 pairs, whatever face was measured, and the conduction offsets on 40, many of them derived from measured gaps. They were 0.91 and 0.93 eV off (root mean square). Half of the valence offsets were within 0.38 eV, but 19 missed by over 1 eV, and the worst by 3.9 eV. Sorted afterwards, those with a face that is said to be made neutral by a partly filled plane, or with a warning of a field, did no better than predicting no change, and those with a gap of over 6 eV were about 1.2 eV off. The work and the dipole are unchecked. About a fifth of the library was added after this comparison: most of its magnets, ordered alloys and semimetals, every crystal of over 24 atoms, and those with Pr, Nd or a noble gas.", "properties": {"valence offset": {"bar": "missed, with a mean error in a change of 0.92 eV, against a bar of 0.35 and 1.76 for predicting no change", "least_change_taken_as_resolved": "0.95 eV"}, "conduction offset": {"bar": "missed, with a mean error in a change of 0.70 eV, against a bar of 0.35 and 1.42 for predicting no change", "least_change_taken_as_resolved": "0.95 eV"}}}, "warnings": ["HSE06 can miss a magnet's gap by over 1 eV. It makes those of iron(III)'s and chromium(III)'s oxides too wide, and those of manganese(II)'s compounds too narrow.", "Nothing tests how far the two crystals would react in time, or whether this interface could be grown. Other faces, endings or oxygen contents can give very different values."], "caution": "Some of these results are doubtful; see the notes after them.", "substrate": {"formula": "CuFeO2", "space_group": "R-3m", "lattice_lengths_A": [3.002, 3.002, 17.233], "face": "(01-12)", "cells_in_the_ending": 1, "outer_planes_before_relaxing": "O₂, Cu₂Fe₂ at 0.5 Å, O₂ at 1.1 Å, O₂ at 2.5 Å", "on_the_relaxed_bare_face": "each element's outermost atom lies at a depth of 0.0 Å for O, 0.5 Å for Fe and 0.6 Å for Cu", "hse06_gap_eV": 1.72, "r2scan_rvv10_gap_without_spin_orbit_coupling_eV": 0.54, "spin_orbit_coupling_included": false, "bare_ionisation_energy_eV": 5.77, "bare_electron_affinity_eV": 4.06}, "film": {"formula": "ZnSnSb2", "space_group": "I-42d", "lattice_lengths_A": [6.287, 6.287, 12.616], "face": "(100)", "cells_in_the_ending": 1, "outer_planes_before_relaxing": "Sb₂, Zn₂Sn₂ at 1.7 Å (the cut goes through a plane of Sb₃, and leaves it partly filled, with Sb₂)", "on_the_relaxed_bare_face": "each element's outermost atom lies at a depth of 0.0 Å for Sb, 1.8 Å for Sn and 1.9 Å for Zn", "note": "The lattice lengths are the unstrained crystal's, and the bare levels the strained film's.", "hse06_gap_eV": 0.36, "r2scan_rvv10_gap_without_spin_orbit_coupling_eV": 0.23, "spin_orbit_coupling_included": true, "bare_ionisation_energy_eV": 4.37, "bare_electron_affinity_eV": 4.01}, "fit": "1 cell of ZnSnSb₂(100) on 2 of CuFeO₂(01-12), with [010] along [2-1-10], in 72.0 Å² and 200 atoms; the film is strained by −4.5% and −4.9% in the plane and +4.9% along its normal", "values": {"valence_offset_eV": 0.9, "conduction_offset_eV": -0.45, "work_of_separation_J_per_m2": 0.35, "shortest_distance_across_A": 2.77, "interface_dipole_eV": -0.5, "alignment": "straddling (type I), with the lower conduction edge in ZnSnSb₂ and the higher valence edge in ZnSnSb₂"}, "standard_errors": {}, "definitions": {"valence_offset_eV": "The film's valence edge less the substrate's.", "conduction_offset_eV": "The film's conduction edge less the substrate's.", "work_of_separation_J_per_m2": "The energy to part the interface into two relaxed slabs, with the film still strained.", "shortest_distance_across_A": "The shortest distance between an atom of the substrate and one of the film.", "interface_dipole_eV": "How far joining raises the film's levels against the substrate's, from where a common vacuum level puts them."}, "search": ["the learned potential PET-MAD, with D3's dispersion, relaxed 32 placings, and has a work of separation of 0.35 J/m² for this one", "CuFeO₂ ends, before relaxing and in one cell of its face, in O₂, Cu₂Fe₂ at 0.5 Å, O₂ at 1.1 Å, O₂ at 2.5 Å", "ZnSnSb₂ ends, before relaxing and in one cell of its face, in Sb₂, Zn₂Sn₂ at 1.7 Å (the cut goes through a plane of Sb₃, and leaves it partly filled, with Sb₂)", "the potential has no spin, and was given Ga in place of Fe"], "other_endings": [], "bonding": "shortest distance across 2.77 Å (Sb–Cu, the film's atom first); contacts within 1.17 times their covalent radii and 0.7 Å of both atoms' shortest: Sb–Cu 1.4 per nm² at 2.77 Å, Sb–Fe 1.4 per nm² at 2.82 Å", "magnetism": ["bulk CuFeO₂ is antiferromagnetic, with 4.1 µB on Fe, which came lowest from 4 collinear starts in VASP's r²SCAN before it was relaxed, though another nearly ties with it; longer and non-collinear orders weren't tried, and the real crystal's may differ", "in our DFT code's spheres, which differ from VASP's, its magnetic atoms nearest the interface have 3.7 µB on Fe, against 3.7 µB on Fe at the bare face; inside the slab they have 3.9 µB on Fe", "CuFeO₂'s cells are counted as magnetic ones, and its slab's moments needn't cancel", "CuFeO₂'s edges leave out spin–orbit coupling", "with spins started as in the bulk, the joined cell has 0.0 µB, and its parts 0.0"], "moments_of_the_structures_atoms_bohr_magnetons": [-0.3, 0.3, -0.01, 3.73, 0.01, -3.73, -0.28, 0.28, -0.33, 0.33, 0.01, 3.88, -0.01, -3.88, -0.3, 0.3, -0.3, 0.3, -0.0, 3.86, 0.0, -3.86, -0.29, 0.29, -0.29, 0.29, -0.0, 3.9, 0.0, -3.9, -0.3, 0.3, -0.3, 0.3, -0.0, 3.9, -0.0, -3.9, -0.3, 0.3, -0.3, 0.29, -0.0, 3.9, -0.0, -3.9, -0.3, 0.3, -0.29, 0.29, -0.0, 3.9, -0.0, -3.9, -0.3, 0.3, -0.29, 0.28, -0.02, 3.88, 0.01, -3.87, -0.32, 0.32, -0.27, 0.27, -0.0, 3.74, -0.02, -3.73, -0.28, 0.29, -0.3, 0.3, -0.01, 3.73, 0.01, -3.73, -0.28, 0.28, -0.33, 0.33, 0.01, 3.88, -0.01, -3.88, -0.3, 0.3, -0.3, 0.3, -0.0, 3.86, 0.0, -3.86, -0.29, 0.29, -0.29, 0.29, -0.0, 3.9, 0.0, -3.9, -0.3, 0.3, -0.3, 0.3, -0.0, 3.9, -0.0, -3.9, -0.3, 0.3, -0.3, 0.29, -0.0, 3.9, -0.0, -3.9, -0.3, 0.3, -0.29, 0.29, -0.0, 3.9, -0.0, -3.9, -0.3, 0.3, -0.29, 0.29, -0.01, 3.88, 0.0, -3.86, -0.32, 0.3, -0.27, 0.27, -0.0, 3.72, -0.02, -3.74, -0.29, 0.3, 0.0, 0.0, 0.0, 0.0, 0.0, 0.0, 0.0, 0.0, 0.0, 0.0, 0.0, 0.0, 0.0, 0.0, 0.0, 0.0, 0.0, 0.0, 0.0, 0.0, 0.0, 0.0, -0.0, 0.0, 0.0, 0.0, 0.0, 0.0, -0.0, 0.0, 0.0, 0.0, -0.0, 0.0, 0.0, 0.0, 0.0, 0.0, -0.0, 0.0, 0.0, -0.0, 0.0, 0.0, 0.0, 0.0, 0.0, 0.0, 0.0, 0.0, 0.0, 0.01, 0.0, 0.0, 0.02, 0.01], "structure": {"cell_A": [[6.003, 0.0, 0.0], [0.0, 12.0, 0.0], [0.0, 0.0, 60.48]], "symbols": "O O Cu Fe Cu Fe O O O O Cu Fe Cu Fe O O O O Cu Fe Cu Fe O O O O Cu Fe Cu Fe O O O O Cu Fe Cu Fe O O O O Cu Fe Cu Fe O O O O Cu Fe Cu Fe O O O O Cu Fe Cu Fe O O O O Cu Fe Cu Fe O O O O Cu Fe Cu Fe O O O O Cu Fe Cu Fe O O O O Cu Fe Cu Fe O O O O Cu Fe Cu Fe O O O O Cu Fe Cu Fe O O O O Cu Fe Cu Fe O O O O Cu Fe Cu Fe O O O O Cu Fe Cu Fe O O O O Cu Fe Cu Fe O O Sb Sb Zn Zn Sn Sn Sb Sb Sb Sb Zn Zn Sn Sn Sb Sb Sb Sb Zn Zn Sn Sn Sb Sb Sb Sb Zn Zn Sn Sn Sb Sb Sb Sb Zn Zn Sn Sn Sb Sb Sb Sb Zn Zn Sn Sn Sb Sb Sb Sb Zn Zn Sn Sn Sb Sb", "substrate_atoms": 144, "positions_from_the_learned_potential_A": [[1.5, 4.73, 7.24], [1.5, 10.73, 7.23], [1.5, 8.95, 7.8], [3.0, 11.74, 7.8], [1.5, 2.95, 7.8], [3.0, 5.74, 7.8], [1.5, 7.11, 8.17], [1.5, 1.11, 8.17], [3.0, 5.5, 9.71], [3.0, 11.5, 9.71], [3.0, 9.72, 10.21], [1.5, 0.74, 10.14], [3.0, 3.72, 10.21], [1.5, 6.73, 10.14], [3.0, 7.93, 10.67], [3.0, 1.93, 10.67], [1.5, 6.24, 12.06], [1.5, 0.24, 12.06], [1.5, 10.49, 12.59], [3.0, 1.5, 12.59], [1.5, 4.49, 12.59], [3.0, 7.49, 12.59], [1.5, 8.75, 13.12], [1.5, 2.75, 13.12], [3.0, 6.99, 14.55], [3.0, 0.99, 14.55], [3.0, 11.25, 15.08], [1.5, 2.25, 15.08], [3.0, 5.25, 15.08], [1.5, 8.25, 15.08], [3.0, 9.5, 15.6], [3.0, 3.5, 15.6], [1.5, 7.74, 17.04], [1.5, 1.74, 17.04], [1.5, 12.0, 17.57], [3.0, 3.0, 17.57], [1.5, 6.0, 17.57], [3.0, 9.0, 17.57], [1.5, 10.25, 18.09], [1.5, 4.25, 18.09], [3.0, 8.49, 19.53], [3.0, 2.49, 19.53], [3.0, 0.75, 20.05], [1.5, 3.75, 20.05], [3.0, 6.75, 20.05], [1.5, 9.75, 20.05], [3.0, 11.0, 20.58], [3.0, 5.0, 20.58], [1.5, 9.24, 22.02], [1.5, 3.24, 22.02], [1.5, 1.5, 22.54], [3.0, 4.5, 22.54], [1.5, 7.5, 22.54], [3.0, 10.5, 22.54], [1.5, 11.7, 23.04], [1.5, 5.7, 23.04], [3.0, 10.04, 24.46], [3.0, 4.03, 24.46], [2.98, 2.25, 24.91], [1.5, 5.25, 24.99], [3.03, 8.25, 24.9], [1.49, 11.23, 24.98], [2.99, 0.47, 25.41], [3.02, 6.47, 25.38], [1.5, 10.86, 26.94], [1.54, 4.84, 26.92], [1.54, 3.02, 27.36], [0.01, 6.17, 27.43], [1.54, 9.03, 27.28], [5.96, 0.21, 27.31], [1.45, 1.21, 27.88], [1.55, 7.28, 27.82], [4.5, 4.73, 7.24], [4.5, 10.73, 7.23], [4.5, 8.95, 7.8], [6.0, 11.74, 7.8], [4.5, 2.95, 7.8], [6.0, 5.74, 7.8], [4.5, 7.11, 8.17], [4.5, 1.11, 8.17], [0.0, 5.5, 9.71], [0.0, 11.5, 9.71], [0.0, 9.72, 10.21], [4.5, 0.74, 10.14], [0.0, 3.72, 10.21], [4.5, 6.73, 10.14], [0.0, 7.93, 10.67], [0.0, 1.93, 10.67], [4.5, 6.24, 12.06], [4.5, 0.24, 12.06], [4.5, 10.49, 12.59], [6.0, 1.5, 12.59], [4.5, 4.49, 12.59], [6.0, 7.49, 12.59], [4.5, 8.75, 13.12], [4.5, 2.75, 13.12], [6.0, 6.99, 14.55], [6.0, 0.99, 14.55], [6.0, 11.25, 15.08], [4.5, 2.25, 15.08], [6.0, 5.25, 15.08], [4.5, 8.25, 15.08], [6.0, 9.5, 15.6], [6.0, 3.5, 15.6], [4.5, 7.74, 17.04], [4.5, 1.74, 17.04], [4.5, 12.0, 17.57], [6.0, 3.0, 17.57], [4.5, 6.0, 17.57], [6.0, 9.0, 17.57], [4.5, 10.25, 18.09], [4.5, 4.25, 18.09], [6.0, 8.49, 19.53], [6.0, 2.49, 19.53], [6.0, 0.75, 20.05], [4.5, 3.75, 20.05], [6.0, 6.75, 20.05], [4.5, 9.75, 20.05], [6.0, 11.0, 20.58], [6.0, 5.0, 20.58], [4.5, 9.24, 22.02], [4.5, 3.24, 22.02], [4.5, 1.5, 22.54], [6.0, 4.5, 22.54], [4.5, 7.5, 22.54], [6.0, 10.5, 22.54], [4.5, 11.7, 23.04], [4.51, 5.7, 23.04], [6.0, 10.03, 24.47], [0.0, 4.03, 24.46], [0.01, 2.24, 24.9], [4.51, 5.23, 25.0], [5.99, 8.23, 24.95], [4.49, 11.23, 24.97], [5.99, 0.47, 25.41], [6.0, 6.45, 25.46], [4.49, 10.86, 26.95], [4.47, 4.84, 26.96], [4.4, 3.02, 27.44], [3.02, 6.24, 27.29], [4.5, 9.02, 27.31], [2.97, 0.21, 27.31], [4.46, 1.21, 27.94], [4.5, 7.26, 27.87], [0.84, 3.27, 53.18], [2.8, 5.42, 53.25], [3.94, 11.39, 51.01], [2.02, 6.99, 51.34], [4.75, 4.34, 51.45], [2.15, 1.34, 51.44], [3.1, 9.07, 50.1], [0.08, 0.24, 49.85], [0.2, 6.07, 49.79], [3.19, 3.07, 49.52], [1.61, 4.61, 48.17], [4.68, 1.56, 48.12], [1.6, 10.55, 48.21], [4.6, 7.64, 48.17], [0.15, 3.07, 46.68], [2.97, 6.08, 46.52], [3.33, 0.07, 46.52], [0.15, 9.07, 46.36], [4.65, 10.57, 44.86], [1.64, 7.57, 44.87], [4.65, 4.57, 44.87], [1.65, 1.57, 44.87], [3.15, 9.07, 43.38], [5.97, 0.08, 43.22], [0.33, 6.07, 43.22], [3.15, 3.07, 43.06], [1.65, 4.57, 41.57], [4.65, 1.57, 41.57], [1.64, 10.57, 41.57], [4.65, 7.57, 41.57], [0.15, 3.07, 40.08], [2.97, 6.08, 39.92], [3.33, 0.07, 39.92], [0.15, 9.07, 39.76], [4.65, 10.57, 38.27], [1.64, 7.57, 38.27], [4.65, 4.57, 38.28], [1.65, 1.57, 38.27], [3.15, 9.07, 36.79], [5.97, 0.08, 36.63], [0.33, 6.07, 36.63], [3.15, 3.07, 36.47], [1.68, 4.61, 34.98], [4.61, 1.56, 35.02], [1.71, 10.58, 34.94], [4.71, 7.65, 34.98], [0.14, 3.02, 33.62], [3.09, 6.08, 33.38], [3.21, 0.26, 33.26], [0.18, 9.13, 33.06], [5.31, 11.39, 32.06], [1.28, 7.08, 31.88], [4.49, 4.28, 31.77], [1.13, 1.31, 31.65], [0.46, 5.41, 30.1], [2.45, 3.3, 29.97]], "relaxed_positions_A": [[1.5, 4.73, 7.24], [1.5, 10.73, 7.23], [1.5, 8.95, 7.8], [3.0, 11.74, 7.8], [1.5, 2.95, 7.8], [3.0, 5.74, 7.8], [1.5, 7.11, 8.17], [1.5, 1.11, 8.17], [3.0, 5.5, 9.71], [3.0, 11.5, 9.71], [3.0, 9.72, 10.21], [1.5, 0.74, 10.14], [3.0, 3.72, 10.21], [1.5, 6.73, 10.14], [3.0, 7.93, 10.67], [3.0, 1.93, 10.67], [1.5, 6.24, 12.06], [1.5, 0.24, 12.06], [1.5, 10.49, 12.59], [3.0, 1.5, 12.59], [1.5, 4.49, 12.59], [3.0, 7.49, 12.59], [1.5, 8.75, 13.12], [1.5, 2.75, 13.12], [3.0, 6.99, 14.55], [3.0, 0.99, 14.55], [3.0, 11.25, 15.08], [1.5, 2.25, 15.08], [3.0, 5.25, 15.08], [1.5, 8.25, 15.08], [3.0, 9.5, 15.6], [3.0, 3.5, 15.6], [1.5, 7.74, 17.04], [1.5, 1.74, 17.04], [1.5, 12.0, 17.57], [3.0, 3.0, 17.57], [1.5, 6.0, 17.57], [3.0, 9.0, 17.57], [1.5, 10.25, 18.09], [1.5, 4.25, 18.09], [3.0, 8.49, 19.53], [3.0, 2.49, 19.53], [3.0, 0.75, 20.05], [1.5, 3.75, 20.05], [3.0, 6.75, 20.05], [1.5, 9.75, 20.05], [3.0, 11.0, 20.58], [3.0, 5.0, 20.58], [1.5, 9.24, 22.02], [1.5, 3.24, 22.02], [1.5, 1.5, 22.54], [3.0, 4.5, 22.54], [1.5, 7.5, 22.54], [3.0, 10.5, 22.54], [1.5, 11.75, 23.06], [1.5, 5.75, 23.05], [2.99, 10.0, 24.5], [3.0, 3.99, 24.49], [2.99, 2.25, 24.95], [1.49, 5.23, 25.03], [3.01, 8.25, 24.94], [1.49, 11.21, 25.03], [2.99, 0.51, 25.46], [3.02, 6.51, 25.43], [1.48, 10.84, 27.04], [1.53, 4.82, 26.99], [1.51, 3.02, 27.39], [0.0, 6.19, 27.49], [1.52, 9.04, 27.34], [5.97, 0.21, 27.4], [1.47, 1.27, 27.94], [1.53, 7.32, 27.87], [4.5, 4.73, 7.24], [4.5, 10.73, 7.23], [4.5, 8.95, 7.8], [6.0, 11.74, 7.8], [4.5, 2.95, 7.8], [6.0, 5.74, 7.8], [4.5, 7.11, 8.17], [4.5, 1.11, 8.17], [0.0, 5.5, 9.71], [0.0, 11.5, 9.71], [0.0, 9.72, 10.21], [4.5, 0.74, 10.14], [0.0, 3.72, 10.21], [4.5, 6.73, 10.14], [0.0, 7.93, 10.67], [0.0, 1.93, 10.67], [4.5, 6.24, 12.06], [4.5, 0.24, 12.06], [4.5, 10.49, 12.59], [6.0, 1.5, 12.59], [4.5, 4.49, 12.59], [6.0, 7.49, 12.59], [4.5, 8.75, 13.12], [4.5, 2.75, 13.12], [6.0, 6.99, 14.55], [6.0, 0.99, 14.55], [6.0, 11.25, 15.08], [4.5, 2.25, 15.08], [6.0, 5.25, 15.08], [4.5, 8.25, 15.08], [6.0, 9.5, 15.6], [6.0, 3.5, 15.6], [4.5, 7.74, 17.04], [4.5, 1.74, 17.04], [4.5, 12.0, 17.57], [6.0, 3.0, 17.57], [4.5, 6.0, 17.57], [6.0, 9.0, 17.57], [4.5, 10.25, 18.09], [4.5, 4.25, 18.09], [6.0, 8.49, 19.53], [6.0, 2.49, 19.53], [6.0, 0.75, 20.05], [4.5, 3.75, 20.05], [6.0, 6.75, 20.05], [4.5, 9.75, 20.05], [6.0, 11.0, 20.58], [6.0, 5.0, 20.58], [4.5, 9.24, 22.02], [4.5, 3.24, 22.02], [4.5, 1.5, 22.54], [6.0, 4.5, 22.54], [4.5, 7.5, 22.54], [6.0, 10.5, 22.54], [4.5, 11.75, 23.06], [4.51, 5.75, 23.06], [5.99, 9.98, 24.51], [0.01, 3.99, 24.5], [0.0, 2.24, 24.95], [4.52, 5.2, 25.04], [5.99, 8.23, 24.98], [4.49, 11.21, 25.03], [5.99, 0.51, 25.47], [6.0, 6.49, 25.48], [4.49, 10.83, 27.04], [4.48, 4.81, 27.04], [4.45, 3.03, 27.48], [3.02, 6.23, 27.36], [4.49, 9.03, 27.37], [2.98, 0.21, 27.39], [4.47, 1.28, 28.0], [4.5, 7.31, 27.93], [0.85, 3.28, 53.18], [2.82, 5.43, 53.25], [3.95, 11.39, 51.02], [2.04, 6.99, 51.34], [4.76, 4.35, 51.46], [2.16, 1.35, 51.44], [3.11, 9.07, 50.1], [0.09, 0.24, 49.85], [0.21, 6.08, 49.79], [3.2, 3.07, 49.52], [1.62, 4.62, 48.17], [4.7, 1.57, 48.12], [1.61, 10.56, 48.21], [4.61, 7.65, 48.17], [0.16, 3.08, 46.68], [2.98, 6.08, 46.52], [3.34, 0.07, 46.52], [0.16, 9.08, 46.36], [4.66, 10.58, 44.87], [1.65, 7.58, 44.87], [4.66, 4.58, 44.87], [1.66, 1.58, 44.87], [3.16, 9.08, 43.38], [5.98, 0.08, 43.22], [0.34, 6.07, 43.22], [3.16, 3.08, 43.06], [1.66, 4.58, 41.57], [4.66, 1.58, 41.57], [1.65, 10.58, 41.57], [4.66, 7.58, 41.57], [0.16, 3.08, 40.09], [2.98, 6.08, 39.93], [3.34, 0.07, 39.93], [0.16, 9.08, 39.77], [4.66, 10.58, 38.27], [1.65, 7.58, 38.27], [4.66, 4.58, 38.28], [1.66, 1.58, 38.28], [3.16, 9.08, 36.79], [5.98, 0.08, 36.63], [0.34, 6.07, 36.63], [3.16, 3.08, 36.47], [1.68, 4.61, 34.97], [4.61, 1.56, 35.03], [1.72, 10.58, 34.95], [4.72, 7.66, 34.99], [0.16, 3.0, 33.63], [3.09, 6.1, 33.39], [3.21, 0.27, 33.26], [0.18, 9.13, 33.06], [5.31, 11.39, 32.08], [1.29, 7.1, 31.89], [4.48, 4.27, 31.82], [1.13, 1.29, 31.62], [0.46, 5.4, 30.16], [2.45, 3.29, 29.98]], "largest_force_eV_per_A": 0.05}, "notes_on_the_results": {"known_limit": "Our DFT code often warns that a k-mesh, which is shifted off Γ, lacks the crystal's symmetry. For 107 bulk crystals with that warning, the HSE06 gaps were within 0.1 eV of VASP's. Its effect on the slabs is untested. ", "warnings": ["ZnSnSb₂'s bare levels, and so the dipole, are those of its partly filled plane, and may be far from a real surface's. So may the line-up, where the crystals hardly bond.", "r²SCAN all but closes ZnSnSb₂'s gap, so its edges are less sure."]}, "run_times": ["structure search with the learned potential PET-MAD and D3 (200 atoms): 328 s on 16 vCPUs (AMD EPYC).", "r²SCAN+rVV10 potentials and edges of a bulk crystal in our DFT code, 2 runs (8 atoms): 10 s each on 16 vCPUs (AMD EPYC, Intel Xeon).", "HSE06 band edges of a bulk crystal in our DFT code, 2 runs (8 atoms): 15 to 34 s each on 16 vCPUs (AMD EPYC, Intel Xeon).", "r²SCAN+rVV10 relaxation of a slab in our DFT code (200 atoms): 2,123 s on 60 vCPUs (Intel Xeon).", "r²SCAN+rVV10 single point of a slab in our DFT code (200 atoms): 430 s on 60 vCPUs (Intel Xeon).", "r²SCAN+rVV10 relaxation of a slab in our DFT code, 2 runs (56 to 144 atoms): 244 to 1,219 s each on 16 vCPUs (Intel Xeon).", "r²SCAN+rVV10 single point of a slab in our DFT code, 2 runs (56 to 144 atoms): 87 to 360 s each on 16 vCPUs (Intel Xeon)."]}